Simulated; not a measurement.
{"material": "amorphous As₄₆Si₁₀Se₂₂.₄S₂₁.₆", "family": "chalcogenide glasses", "design": {"Ge": 0, "As": 46, "Sb": 0, "Si": 10, "Ga": 0, "chalcogens": {"Se": 51, "S": 49}}, "nominal_atomic_percent": {"As": 46, "Si": 10, "Se": 22.44, "S": 21.56}, "method": "One small cell of this glass, which a learned potential quenched from the melt. r²SCAN-D3 in the DFT code relaxed the atoms without spin, in a cell whose volume the potential had set, and HSE06 was run on the result. A gap lies between a cell's highest filled and lowest empty levels at Γ. The gap without tail states leaves about four orbitals per hundred atoms out of each band. The formation energy is from the elements' crystals, with no correction. The quench is many orders of magnitude faster than any real melt's, and the glass has no hydrogen or pores, so a deposited film may be denser or lighter. This composition may crystallise or unmix when it is really melted. In tests r²SCAN-D3 lowered the potential's resting cells by 20 to 75 meV/atom, so the potential's structures are approximate.", "check_against_measurements": "None of these values has been checked against measurements.", "atoms_in_the_cell": {"As": 38, "S": 18, "Se": 18, "Si": 8}, "shows_crystalline_order": false, "formation_energy_ev_per_atom": -0.135, "r2scan_gap_ev": 1.18, "r2scan_gap_without_tail_states_ev": 1.856, "hse06_gap_ev": 1.614, "hse06_gap_without_tail_states_ev": 2.351, "relaxation": {"converged": true, "steps": 26, "energy_change_ev": -2.149, "largest_force_left_ev_per_angstrom": 0.051}, "structure_from_the_learned_potential": {"cubic_cell_side_angstrom": 13.398, "positions_angstrom": {"As": [[3.988, 6.131, 10.576], [2.053, 7.74, 4.385], [5.545, 1.651, 0.481], [12.177, 2.429, 7.406], [10.954, 5.802, 6.225], [4.604, 2.37, 9.616], [9.131, 4.378, 7.178], [5.484, 11.042, 7.023], [9.946, 2.167, 6.3], [9.719, 8.044, 11.89], [6.728, 10.127, 3.64], [1.529, 6.154, 10.126], [7.775, 0.47, 7.939], [6.719, 7.992, 9.995], [2.364, 10.952, 8.304], [1.481, 4.103, 11.461], [9.99, 8.426, 8.695], [5.993, 2.972, 6.457], [11.752, 1.709, 11.777], [0.063, 8.82, 7.096], [1.313, 10.688, 6.062], [12.468, 3.979, 5.468], [8.067, 9.923, 9.186], [11.373, 11.887, 12.93], [8.804, 6.645, 10.003], [4.542, 10.129, 4.891], [2.162, 7.504, 6.916], [3.315, 1.017, 1.29], [7.222, 9.255, 6.972], [1.075, 5.455, 7.757], [10.957, 0.736, 0.526], [12.112, 6.001, 8.403], [1.278, 13.168, 8.395], [3.855, 4.257, 6.332], [1.611, 5.665, 0.044], [4.047, 3.867, 11.535], [13.051, 12.435, 6.597], [2.743, 2.816, 8.042]], "S": [[11.711, 3.875, 9.094], [7.686, 6.61, 0.534], [10.53, 9.25, 4.898], [12.964, 0.827, 1.577], [6.179, 3.662, 8.624], [9.699, 12.725, 8.604], [9.226, 3.749, 0.73], [2.25, 3.973, 1.434], [11.068, 6.463, 12.817], [6.786, 4.202, 11.58], [3.432, 12.345, 0.477], [6.014, 7.563, 7.874], [3.814, 12.081, 3.995], [0.635, 6.061, 3.769], [12.972, 10.909, 2.861], [5.626, 10.123, 1.673], [11.263, 8.964, 10.496], [2.794, 3.253, 4.588]], "Se": [[0.364, 0.511, 4.844], [7.427, 4.681, 5.52], [3.998, 6.539, 3.55], [7.026, 12.577, 6.027], [6.684, 13.201, 10.013], [3.062, 0.658, 7.028], [7.278, 7.751, 3.906], [10.261, 12.762, 3.756], [12.424, 12.916, 11.018], [5.794, 3.736, 1.687], [3.725, 6.778, 12.899], [9.063, 11.665, 12.249], [0.545, 9.724, 9.28], [10.749, 2.917, 4.173], [9.446, 1.931, 11.071], [9.668, 9.672, 1.618], [6.592, 0.127, 2.055], [10.549, 6.263, 2.916]], "Si": [[12.489, 12.978, 3.225], [2.401, 4.919, 3.324], [9.648, 5.816, 0.873], [9.441, 8.2, 3.373], [8.916, 13.175, 10.559], [4.79, 12.072, 2.076], [10.897, 10.619, 3.308], [7.284, 4.523, 0.155]]}}, "structure_relaxed_by_dft": {"cubic_cell_side_angstrom": 13.398, "positions_angstrom": {"As": [[4.345, 5.67, 11.178], [1.812, 7.797, 4.732], [6.098, 2.057, 0.918], [11.94, 1.843, 7.209], [11.212, 5.427, 6.616], [3.992, 2.179, 9.442], [9.32, 4.229, 7.679], [5.131, 11.009, 6.441], [9.567, 2.104, 6.439], [9.898, 7.968, 11.395], [6.937, 10.442, 3.234], [1.943, 6.326, 10.391], [7.407, 0.239, 7.834], [6.758, 8.748, 10.514], [2.584, 11.012, 8.608], [1.074, 4.488, 11.756], [9.249, 7.736, 8.146], [6.039, 3.233, 6.685], [11.234, 1.684, 12.04], [0.15, 9.054, 7.297], [1.77, 10.646, 6.282], [12.422, 3.547, 5.493], [7.845, 9.769, 8.491], [11.604, 11.69, 12.323], [8.164, 6.678, 10.14], [4.659, 10.013, 4.183], [2.152, 7.597, 7.242], [3.675, 1.868, 0.433], [5.99, 8.717, 7.208], [1.323, 5.43, 8.18], [10.873, 0.071, 0.534], [12.292, 5.305, 8.814], [1.82, 13.36, 8.283], [3.921, 4.447, 6.304], [1.51, 5.985, 0.279], [3.357, 3.439, 11.687], [0.179, 12.551, 6.58], [2.538, 2.828, 7.519]], "S": [[12.292, 2.997, 9.089], [7.991, 6.763, 0.199], [10.575, 9.085, 4.86], [12.872, 0.638, 1.501], [5.826, 3.455, 8.947], [9.524, 13.044, 8.47], [9.457, 3.841, 0.532], [1.995, 4.187, 1.569], [11.298, 6.413, 12.426], [6.509, 3.928, 12.029], [4.102, 13.065, 13.183], [4.939, 8.343, 9.21], [3.402, 11.4, 2.932], [0.64, 5.891, 4.305], [13.193, 10.84, 3.124], [6.298, 10.861, 1.088], [11.025, 8.354, 9.454], [3.297, 3.368, 4.396]], "Se": [[0.832, 0.524, 4.7], [7.491, 5.159, 6.396], [3.758, 6.873, 3.62], [7.258, 11.997, 6.034], [6.495, 12.688, 9.922], [3.685, 0.654, 6.902], [7.327, 8.058, 3.462], [10.569, 12.715, 4.104], [12.276, 13.338, 10.711], [6.242, 4.13, 2.155], [3.752, 6.821, 13.163], [9.267, 11.257, 11.735], [0.427, 10.176, 9.411], [10.47, 2.812, 4.326], [8.91, 1.68, 11.373], [9.988, 9.905, 1.602], [5.596, 0.686, 2.925], [10.646, 6.32, 2.71]], "Si": [[12.721, 12.944, 3.32], [2.409, 5.049, 3.464], [9.924, 5.906, 0.565], [9.579, 8.263, 3.137], [8.696, 13.021, 10.45], [4.861, 12.345, 1.659], [11.11, 10.607, 3.472], [7.452, 4.662, 0.287]]}}, "run_times": ["a learned potential's quench at 0.5 K/ps in LAMMPS, 4 melts to a run, 4 runs (399 to 401 atoms): 4,783 to 6,299 s each on 4 vCPUs (AMD EPYC).", "a learned potential's quench of 6 small cells in LAMMPS (79 atoms): 296 s on 4 vCPUs (AMD EPYC).", "r²SCAN-D3 relaxation, 6 runs (79 to 82 atoms): 104 to 1,209 s each on 16 vCPUs (Intel Xeon).", "r²SCAN-D3 single point, 6 runs (79 to 82 atoms): 9 to 30 s each on 16 vCPUs (AMD EPYC, Intel Xeon).", "HSE06 single point, 6 runs (79 to 82 atoms): 37 to 75 s each on 16 vCPUs (Intel Xeon)."]}